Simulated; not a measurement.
{"material": "I4/mmm CaO₂(001) on Pnma GeS(100)", "family": "junctions of semiconductors and insulators", "design": {"substrate": "GeS", "film": "CaO2", "fit": 1}, "method": "One abrupt interface between two stoichiometric slabs in vacuum, at 0 K, with the film strained to the substrate. Indices are on the axes of each space group's standard setting. Each crystal was relaxed beforehand in r²SCAN+rVV10 in VASP. The learned potential PET-MAD ranked its faces and endings, and with D3 chose the arrangement, and but for magnetic metals and some other magnets set the film's thinning and inner displacements and each slab's far face, which DFT holds as they are. r²SCAN+rVV10 in our DFT code (PAW, 480 eV, dipole correction) relaxed up to 6 Å on each side of the interface, and the same atoms of each slab alone, for up to three pairs of endings. The values are those of the pair with the highest work of separation less the cost of its two cuts, which is the potential's less what the bare slabs gain in DFT. Band edges are those of the unstrained bulk crystals in HSE06, plus any spin–orbit shift from r²SCAN in VASP, lined up by the atoms' potentials in each slab's middle, and followed to the interface along any field there.", "check_against_measurements": {"summary": "The valence offsets were compared with published measurements on 103 pairs, whatever face was measured, and the conduction offsets on 40, many of them derived from measured gaps. They were 0.91 and 0.93 eV off (root mean square). Half of the valence offsets were within 0.38 eV, but 19 missed by over 1 eV, and the worst by 3.9 eV. Sorted afterwards, those with a face that is said to be made neutral by a partly filled plane, or with a warning of a field, did no better than predicting no change, and those with a gap of over 6 eV were about 1.2 eV off. The work and the dipole are unchecked. About a fifth of the library was added after this comparison: most of its magnets, ordered alloys and semimetals, every crystal of over 24 atoms, and those with Pr, Nd or a noble gas.", "properties": {"valence offset": {"bar": "missed, with a mean error in a change of 0.92 eV, against a bar of 0.35 and 1.76 for predicting no change", "least_change_taken_as_resolved": "0.95 eV"}, "conduction offset": {"bar": "missed, with a mean error in a change of 0.70 eV, against a bar of 0.35 and 1.42 for predicting no change", "least_change_taken_as_resolved": "0.95 eV"}}}, "known_limit": "Our DFT code often warns that a k-mesh, which is shifted off Γ, lacks the crystal's symmetry. For 107 bulk crystals with that warning, the HSE06 gaps were within 0.1 eV of VASP's. Its effect on the slabs is untested.", "warnings": ["Nothing tests how far the two crystals would react in time, or whether this interface could be grown. Other faces, endings or oxygen contents can give very different values."], "caution": "Some of these results are doubtful; see the notes after them.", "substrate": {"formula": "GeS", "space_group": "Pnma", "lattice_lengths_A": [10.519, 3.602, 4.409], "face": "(100)", "cells_in_the_ending": 1, "outer_planes_before_relaxing": "GeS, GeS at 2.5 Å", "on_the_relaxed_bare_face": "each element's outermost atom lies at a depth of 0.0 Å for Ge and 0.3 Å for S", "hse06_gap_eV": 1.69, "r2scan_rvv10_gap_without_spin_orbit_coupling_eV": 1.3, "spin_orbit_coupling_included": true, "bare_ionisation_energy_eV": 5.16, "bare_electron_affinity_eV": 3.47}, "film": {"formula": "CaO2", "space_group": "I4/mmm", "lattice_lengths_A": [3.273, 3.273, 6.634], "face": "(001)", "cells_in_the_ending": 1, "outer_planes_before_relaxing": "O, Ca at 0.8 Å, O at 1.5 Å", "on_the_relaxed_bare_face": "each element's outermost atom lies at a depth of 0.0 Å for O and 0.8 Å for Ca", "note": "The lattice lengths are the unstrained crystal's, and the bare levels the strained film's.", "hse06_gap_eV": 5.11, "r2scan_rvv10_gap_without_spin_orbit_coupling_eV": 3.51, "spin_orbit_coupling_included": false, "bare_ionisation_energy_eV": 6.53, "bare_electron_affinity_eV": 1.42}, "fit": "6 cells of CaO₂(001) on 4 of GeS(100), with [1-20] along [010], in 63.5 Å² and 188 atoms; the film is strained by +3.7% and −4.7% in the plane and +0.8% along its normal", "values": {"valence_offset_eV": -1.2, "conduction_offset_eV": 2.23, "work_of_separation_J_per_m2": 0.83, "shortest_distance_across_A": 1.69, "interface_dipole_eV": 0.17, "alignment": "straddling (type I), with the lower conduction edge in GeS and the higher valence edge in GeS"}, "standard_errors": {}, "definitions": {"valence_offset_eV": "The film's valence edge less the substrate's.", "conduction_offset_eV": "The film's conduction edge less the substrate's.", "work_of_separation_J_per_m2": "The energy to part the interface into two relaxed slabs, with the film still strained.", "shortest_distance_across_A": "The shortest distance between an atom of the substrate and one of the film.", "interface_dipole_eV": "How far joining raises the film's levels against the substrate's, from where a common vacuum level puts them."}, "search": ["the learned potential PET-MAD, with D3's dispersion, relaxed 32 placings, and has a work of separation of 0.79 J/m² for this one", "GeS ends, before relaxing and in one cell of its face, in GeS, GeS at 2.5 Å", "CaO₂ ends, before relaxing and in one cell of its face, in O, Ca at 0.8 Å, O at 1.5 Å"], "other_endings": [], "bonding": "shortest distance across 1.69 Å (O–Ge, the film's atom first); contacts within 1.17 times their covalent radii and 0.7 Å of both atoms' shortest: O–Ge 3.1 per nm² at 1.69–2.12 Å", "structure": {"cell_A": [[-7.204, 0.0, 0.0], [-3.602, -8.819, 0.0], [0.0, 0.0, 60.48]], "symbols": "Ge S S Ge Ge S S Ge Ge S S Ge Ge S S Ge Ge S S Ge Ge S S Ge Ge S S Ge Ge S S Ge Ge S S Ge Ge S S Ge Ge S S Ge Ge S S Ge Ge S S Ge Ge S S Ge Ge S S Ge Ge S S Ge Ge S S Ge Ge S S Ge Ge S S Ge Ge S S Ge O Ca O O Ca O O Ca O O Ca O O Ca O O Ca O O Ca O O Ca O O Ca O O Ca O O Ca O O Ca O O Ca O O Ca O O Ca O O Ca O O Ca O O Ca O O Ca O O Ca O O Ca O O Ca O O Ca O O Ca O O Ca O O Ca O O Ca O O Ca O O Ca O O Ca O O Ca O O Ca O O Ca O O Ca O O Ca O O Ca O", "substrate_atoms": 80, "positions_from_the_learned_potential_A": [[-4.5, -1.76, 7.86], [-6.3, -0.16, 8.17], [-4.5, -2.35, 10.2], [-6.3, -3.95, 10.51], [-4.5, -0.58, 13.23], [-6.3, -2.17, 13.52], [-4.5, -4.38, 15.59], [-6.3, -2.78, 15.89], [-4.5, -1.63, 18.49], [-6.3, -0.03, 18.78], [-4.5, -2.24, 20.85], [-6.3, -3.83, 21.15], [-4.5, -0.58, 23.75], [-6.3, -2.17, 24.04], [-4.5, -4.38, 26.11], [-6.3, -2.78, 26.41], [-4.48, -1.76, 29.22], [-6.29, -0.13, 29.55], [-4.51, -2.29, 31.55], [-6.29, -3.94, 31.86], [-0.9, -1.76, 7.86], [-2.7, -0.16, 8.17], [-8.1, -2.35, 10.2], [-2.7, -3.95, 10.51], [-0.9, -0.58, 13.23], [-2.7, -2.17, 13.52], [-8.1, -4.38, 15.59], [-2.7, -2.78, 15.89], [-0.9, -1.63, 18.49], [-2.7, -0.03, 18.78], [-8.1, -2.24, 20.85], [-2.7, -3.83, 21.15], [-0.9, -0.58, 23.75], [-2.7, -2.17, 24.04], [-8.1, -4.38, 26.11], [-2.7, -2.78, 26.41], [-0.9, -1.76, 29.26], [-2.69, -0.12, 29.44], [-8.11, -2.32, 31.59], [-2.7, -3.92, 31.82], [-4.5, -6.17, 7.86], [-6.3, -4.57, 8.17], [-4.5, -6.76, 10.2], [-6.3, -8.36, 10.51], [-4.5, -4.99, 13.23], [-6.3, -6.58, 13.52], [-4.5, -8.79, 15.59], [-6.3, -7.19, 15.89], [-4.5, -6.03, 18.49], [-6.3, -4.44, 18.78], [-4.5, -6.64, 20.85], [-6.3, -8.24, 21.15], [-4.5, -4.99, 23.75], [-6.3, -6.58, 24.04], [-4.5, -8.79, 26.11], [-6.3, -7.19, 26.41], [-4.51, -6.03, 29.03], [-6.3, -4.47, 29.35], [-4.53, -6.64, 31.42], [-6.28, -8.37, 31.79], [-8.11, -6.17, 7.86], [-2.7, -4.57, 8.17], [-8.1, -6.76, 10.2], [-9.9, -8.36, 10.51], [-8.1, -4.99, 13.23], [-2.7, -6.58, 13.52], [-8.1, -8.79, 15.59], [-9.91, -7.19, 15.89], [-8.1, -6.03, 18.49], [-2.7, -4.44, 18.78], [-8.1, -6.64, 20.85], [-9.91, -8.24, 21.15], [-8.1, -4.99, 23.75], [-2.7, -6.58, 24.04], [-8.1, -8.79, 26.11], [-9.91, -7.19, 26.41], [-8.09, -6.04, 29.04], [-2.7, -4.45, 29.38], [-8.04, -6.64, 31.45], [-9.89, -7.95, 31.63], [-3.83, -4.25, 52.62], [-4.73, -6.45, 51.8], [-3.82, -4.23, 51.11], [-4.74, -6.44, 49.24], [-3.83, -4.24, 48.48], [-4.73, -6.43, 47.74], [-3.83, -4.23, 45.9], [-4.73, -6.43, 45.15], [-3.83, -4.23, 44.4], [-4.73, -6.43, 42.56], [-3.83, -4.23, 41.81], [-4.73, -6.43, 41.05], [-3.83, -4.23, 39.22], [-4.7, -6.33, 38.6], [-3.71, -3.92, 37.76], [-4.69, -6.34, 35.91], [-3.83, -4.15, 35.35], [-4.71, -6.28, 34.41], [-6.83, -5.72, 52.62], [-7.73, -7.92, 51.8], [-6.82, -5.7, 51.11], [-7.74, -7.91, 49.24], [-6.84, -5.71, 48.48], [-7.73, -7.9, 47.74], [-6.83, -5.7, 45.9], [-7.73, -7.9, 45.15], [-6.83, -5.7, 44.4], [-7.73, -7.9, 42.56], [-6.83, -5.7, 41.81], [-7.73, -7.9, 41.05], [-6.83, -5.7, 39.22], [-7.72, -7.83, 38.58], [-6.68, -5.35, 37.77], [-7.72, -7.81, 35.9], [-6.84, -5.66, 35.31], [-7.58, -7.69, 34.4], [-9.83, -7.19, 52.62], [-7.13, -0.57, 51.8], [-9.83, -7.17, 51.11], [-7.14, -0.57, 49.24], [-9.84, -7.18, 48.48], [-7.13, -0.55, 47.74], [-9.83, -7.17, 45.9], [-7.13, -0.56, 45.15], [-9.83, -7.17, 44.4], [-7.13, -0.56, 42.56], [-9.83, -7.17, 41.81], [-7.13, -0.55, 41.05], [-9.83, -7.17, 39.22], [-7.03, -0.35, 38.09], [-9.73, -6.89, 37.74], [-7.09, -0.47, 35.75], [-9.83, -7.13, 35.13], [-9.93, -8.7, 33.14], [-5.63, -8.66, 52.62], [-2.93, -2.04, 51.8], [-5.62, -8.64, 51.11], [-2.94, -2.04, 49.24], [-5.64, -8.65, 48.48], [-2.93, -2.02, 47.74], [-5.63, -8.64, 45.9], [-2.93, -2.02, 45.15], [-5.63, -8.64, 44.4], [-2.93, -2.02, 42.56], [-5.63, -8.64, 41.81], [-2.93, -2.02, 41.05], [-5.63, -8.64, 39.22], [-2.87, -1.9, 38.59], [-5.59, -8.32, 37.76], [-3.03, -1.94, 35.78], [-5.57, -8.54, 35.36], [-2.72, -1.75, 34.32], [-5.03, -1.31, 52.62], [-5.93, -3.51, 51.8], [-5.02, -1.29, 51.11], [-5.94, -3.51, 49.24], [-5.03, -1.3, 48.48], [-5.93, -3.49, 47.74], [-5.03, -1.29, 45.9], [-5.93, -3.49, 45.15], [-5.03, -1.29, 44.4], [-5.93, -3.49, 42.56], [-5.03, -1.29, 41.81], [-5.93, -3.49, 41.05], [-5.03, -1.29, 39.22], [-5.87, -3.31, 38.52], [-4.85, -1.08, 37.74], [-5.98, -3.55, 35.82], [-5.03, -1.05, 34.85], [-5.81, -3.19, 34.36], [-8.03, -2.78, 52.62], [-8.93, -4.98, 51.8], [-8.03, -2.76, 51.11], [-8.94, -4.98, 49.24], [-8.04, -2.77, 48.48], [-8.93, -4.96, 47.74], [-8.03, -2.76, 45.9], [-8.93, -4.96, 45.15], [-8.03, -2.76, 44.4], [-8.93, -4.96, 42.56], [-8.03, -2.76, 41.81], [-8.93, -4.96, 41.05], [-8.03, -2.76, 39.22], [-8.88, -4.84, 38.48], [-7.94, -2.46, 37.76], [-8.93, -4.91, 35.94], [-8.01, -2.62, 35.36], [-8.89, -4.77, 34.43]], "relaxed_positions_A": [[-4.5, -1.76, 7.86], [-6.3, -0.16, 8.17], [-4.5, -2.35, 10.2], [-6.3, -3.95, 10.51], [-4.5, -0.58, 13.23], [-6.3, -2.17, 13.52], [-4.5, -4.38, 15.59], [-6.3, -2.78, 15.89], [-4.5, -1.63, 18.49], [-6.3, -0.03, 18.78], [-4.5, -2.24, 20.85], [-6.3, -3.83, 21.15], [-4.5, -0.58, 23.75], [-6.3, -2.17, 24.04], [-4.5, -4.38, 26.11], [-6.3, -2.78, 26.41], [-4.5, -1.75, 29.16], [-6.31, -0.11, 29.45], [-4.5, -2.25, 31.5], [-6.25, -3.84, 32.05], [-0.9, -1.76, 7.86], [-2.7, -0.16, 8.17], [-8.1, -2.35, 10.2], [-2.7, -3.95, 10.51], [-0.9, -0.58, 13.23], [-2.7, -2.17, 13.52], [-8.1, -4.38, 15.59], [-2.7, -2.78, 15.89], [-0.9, -1.63, 18.49], [-2.7, -0.03, 18.78], [-8.1, -2.24, 20.85], [-2.7, -3.83, 21.15], [-0.9, -0.58, 23.75], [-2.7, -2.17, 24.04], [-8.1, -4.38, 26.11], [-2.7, -2.78, 26.41], [-0.9, -1.78, 29.25], [-2.7, -0.14, 29.37], [-8.12, -2.26, 31.61], [-2.7, -3.86, 31.74], [-4.5, -6.17, 7.86], [-6.3, -4.57, 8.17], [-4.5, -6.76, 10.2], [-6.3, -8.36, 10.51], [-4.5, -4.99, 13.23], [-6.3, -6.58, 13.52], [-4.5, -8.79, 15.59], [-6.3, -7.19, 15.89], [-4.5, -6.03, 18.49], [-6.3, -4.44, 18.78], [-4.5, -6.64, 20.85], [-6.3, -8.24, 21.15], [-4.5, -4.99, 23.75], [-6.3, -6.58, 24.04], [-4.5, -8.79, 26.11], [-6.3, -7.19, 26.41], [-4.52, -5.91, 28.87], [-6.3, -4.4, 29.25], [-4.53, -6.56, 31.27], [-6.27, -8.27, 31.68], [-8.11, -6.17, 7.86], [-2.7, -4.57, 8.17], [-8.1, -6.76, 10.2], [-9.9, -8.36, 10.51], [-8.1, -4.99, 13.23], [-2.7, -6.58, 13.52], [-8.1, -8.79, 15.59], [-9.91, -7.19, 15.89], [-8.1, -6.03, 18.49], [-2.7, -4.44, 18.78], [-8.1, -6.64, 20.85], [-9.91, -8.24, 21.15], [-8.1, -4.99, 23.75], [-2.7, -6.58, 24.04], [-8.1, -8.79, 26.11], [-9.91, -7.19, 26.41], [-8.06, -5.92, 28.91], [-2.69, -4.35, 29.31], [-8.04, -6.58, 31.32], [-9.89, -7.88, 31.48], [-3.84, -4.25, 52.41], [-4.74, -6.44, 51.59], [-3.83, -4.23, 50.9], [-4.75, -6.44, 49.04], [-3.85, -4.23, 48.27], [-4.74, -6.43, 47.54], [-3.84, -4.22, 45.7], [-4.74, -6.43, 44.95], [-3.84, -4.22, 44.19], [-4.74, -6.43, 42.36], [-3.84, -4.22, 41.6], [-4.74, -6.43, 40.85], [-3.84, -4.22, 39.02], [-4.7, -6.32, 38.37], [-3.77, -3.89, 37.56], [-4.71, -6.34, 35.76], [-3.83, -4.14, 35.14], [-4.74, -6.23, 34.25], [-6.84, -5.72, 52.41], [-7.74, -7.91, 51.59], [-6.84, -5.7, 50.9], [-7.75, -7.91, 49.04], [-6.85, -5.7, 48.27], [-7.74, -7.9, 47.54], [-6.84, -5.69, 45.7], [-7.74, -7.9, 44.95], [-6.84, -5.69, 44.19], [-7.74, -7.9, 42.36], [-6.84, -5.69, 41.6], [-7.74, -7.9, 40.85], [-6.84, -5.69, 39.02], [-7.73, -7.82, 38.38], [-6.69, -5.32, 37.58], [-7.77, -7.86, 35.74], [-6.89, -5.73, 35.21], [-7.6, -7.67, 34.25], [-9.85, -7.19, 52.41], [-7.14, -0.56, 51.59], [-9.84, -7.16, 50.9], [-7.15, -0.56, 49.04], [-9.85, -7.17, 48.27], [-7.14, -0.55, 47.54], [-9.84, -7.16, 45.7], [-7.14, -0.55, 44.95], [-9.84, -7.16, 44.19], [-7.14, -0.55, 42.36], [-9.84, -7.16, 41.6], [-7.14, -0.55, 40.85], [-9.84, -7.16, 39.02], [-7.04, -0.36, 37.87], [-9.74, -6.88, 37.55], [-7.12, -0.48, 35.57], [-9.88, -7.13, 34.96], [-9.97, -8.62, 32.99], [-5.64, -8.66, 52.41], [-2.94, -2.03, 51.59], [-5.64, -8.63, 50.9], [-2.95, -2.03, 49.04], [-5.65, -8.64, 48.27], [-2.94, -2.02, 47.54], [-5.64, -8.63, 45.7], [-2.94, -2.02, 44.95], [-5.64, -8.63, 44.19], [-2.94, -2.02, 42.36], [-5.64, -8.63, 41.6], [-2.94, -2.02, 40.85], [-5.64, -8.63, 39.02], [-2.88, -1.88, 38.35], [-5.6, -8.31, 37.56], [-3.07, -1.95, 35.64], [-5.59, -8.55, 35.17], [-2.75, -1.75, 34.18], [-5.04, -1.31, 52.41], [-5.94, -3.5, 51.59], [-5.04, -1.29, 50.9], [-5.95, -3.5, 49.04], [-5.05, -1.29, 48.27], [-5.94, -3.49, 47.54], [-5.04, -1.28, 45.7], [-5.94, -3.49, 44.95], [-5.04, -1.28, 44.19], [-5.94, -3.49, 42.36], [-5.04, -1.28, 41.6], [-5.94, -3.49, 40.85], [-5.04, -1.28, 39.02], [-5.89, -3.31, 38.44], [-4.88, -1.07, 37.54], [-6.03, -3.59, 35.31], [-5.03, -0.99, 34.63], [-5.72, -3.06, 33.95], [-8.04, -2.78, 52.41], [-8.94, -4.97, 51.59], [-8.04, -2.76, 50.9], [-8.95, -4.97, 49.04], [-8.05, -2.76, 48.27], [-8.94, -4.96, 47.54], [-8.04, -2.75, 45.7], [-8.94, -4.96, 44.95], [-8.04, -2.75, 44.19], [-8.94, -4.96, 42.36], [-8.04, -2.75, 41.6], [-8.94, -4.96, 40.85], [-8.04, -2.75, 39.02], [-8.9, -4.82, 38.25], [-7.93, -2.49, 37.56], [-8.97, -4.95, 35.78], [-8.06, -2.6, 35.19], [-8.86, -4.72, 34.29]], "largest_force_eV_per_A": 0.068}, "notes_on_the_results": {"warnings": ["The joined cell has rearranged, moving an atom of O in CaO₂ by 1.6 Å, and another search could end elsewhere.", "The crystals have begun to react or mix, and the values include that. These atoms have lost at least half of their shortest bonds to their own crystal, and are bonded to the other: 1 O of CaO₂ (from O to Ge)."]}, "run_times": ["structure search with the learned potential PET-MAD and D3 (188 atoms): 539 s on 16 vCPUs (AMD EPYC).", "r²SCAN+rVV10 potentials and edges of a bulk crystal in our DFT code, 2 runs (3 to 8 atoms): 4 to 6 s each on 16 vCPUs (AMD EPYC, Intel Xeon).", "HSE06 band edges of a bulk crystal in our DFT code, 2 runs (3 to 8 atoms): 6 s each on 16 vCPUs (AMD EPYC).", "r²SCAN+rVV10 relaxation of a slab in our DFT code, 3 runs (80 to 188 atoms): 69 to 2,482 s each on 16 vCPUs (AMD EPYC, Intel Xeon).", "r²SCAN+rVV10 single point of a slab in our DFT code (188 atoms): 187 s on 60 vCPUs (AMD EPYC).", "r²SCAN+rVV10 single point of a slab in our DFT code, 2 runs (80 to 108 atoms): 55 to 138 s each on 16 vCPUs (AMD EPYC, Intel Xeon)."]}